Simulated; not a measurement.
{"material": "P6₃/mmc AgAlO₂(10-10) on P4/nmm LaOF(100)", "family": "junctions of semiconductors and insulators", "design": {"substrate": "LaOF", "film": "AgAlO2", "fit": 1}, "method": "One abrupt interface between two stoichiometric slabs in vacuum, at 0 K, with the film strained to the substrate. Indices are on the axes of each space group's standard setting. Each crystal was relaxed beforehand in r²SCAN+rVV10 in VASP. The learned potential PET-MAD ranked its faces and endings, and with D3 chose the arrangement, and but for magnetic metals and some other magnets set the film's thinning and inner displacements and each slab's far face, which DFT holds as they are. r²SCAN+rVV10 in our DFT code (PAW, 480 eV, dipole correction) relaxed up to 6 Å on each side of the interface, and the same atoms of each slab alone, for up to three pairs of endings. The values are those of the pair with the highest work of separation less the cost of its two cuts, which is the potential's less what the bare slabs gain in DFT. Band edges are those of the unstrained bulk crystals in HSE06, plus any spin–orbit shift from r²SCAN in VASP, lined up by the atoms' potentials in each slab's middle, and followed to the interface along any field there.", "check_against_measurements": {"summary": "The valence offsets were compared with published measurements on 103 pairs, whatever face was measured, and the conduction offsets on 40, many of them derived from measured gaps. They were 0.91 and 0.93 eV off (root mean square). Half of the valence offsets were within 0.38 eV, but 19 missed by over 1 eV, and the worst by 3.9 eV. Sorted afterwards, those with a face that is said to be made neutral by a partly filled plane, or with a warning of a field, did no better than predicting no change, and those with a gap of over 6 eV were about 1.2 eV off. The work and the dipole are unchecked. About a fifth of the library was added after this comparison: most of its magnets, ordered alloys and semimetals, every crystal of over 24 atoms, and those with Pr, Nd or a noble gas.", "properties": {"valence offset": {"bar": "missed, with a mean error in a change of 0.92 eV, against a bar of 0.35 and 1.76 for predicting no change", "least_change_taken_as_resolved": "0.95 eV"}, "conduction offset": {"bar": "missed, with a mean error in a change of 0.70 eV, against a bar of 0.35 and 1.42 for predicting no change", "least_change_taken_as_resolved": "0.95 eV"}}}, "warnings": ["Nothing tests how far the two crystals would react in time, or whether this interface could be grown. Other faces, endings or oxygen contents can give very different values."], "substrate": {"formula": "LaOF", "space_group": "P4/nmm", "lattice_lengths_A": [4.059, 4.059, 5.797], "face": "(100)", "cells_in_the_ending": 1, "outer_planes_before_relaxing": "LaOF, LaOF at 2.0 Å", "on_the_relaxed_bare_face": "each element's outermost atom lies at a depth of 0.0 Å for O, 0.1 Å for F and 0.1 Å for La", "hse06_gap_eV": 6.39, "r2scan_rvv10_gap_without_spin_orbit_coupling_eV": 5.02, "spin_orbit_coupling_included": true, "bare_ionisation_energy_eV": 5.82, "bare_electron_affinity_eV": -0.57}, "film": {"formula": "AgAlO2", "space_group": "P6_3/mmc", "lattice_lengths_A": [2.869, 2.869, 12.224], "face": "(10-10)", "cells_in_the_ending": 1, "outer_planes_before_relaxing": "AgO₂, Al₂ at 0.8 Å, AgO₂ at 1.7 Å, AgO₂ at 2.5 Å", "on_the_relaxed_bare_face": "each element's outermost atom lies at a depth of 0.0 Å for Ag, 0.2 Å for O and 1.0 Å for Al", "note": "The lattice lengths are the unstrained crystal's, and the bare levels the strained film's.", "hse06_gap_eV": 2.88, "r2scan_rvv10_gap_without_spin_orbit_coupling_eV": 1.92, "spin_orbit_coupling_included": true, "bare_ionisation_energy_eV": 6.53, "bare_electron_affinity_eV": 3.66}, "fit": "2 cells of AgAlO₂(10-10) on 3 of LaOF(100), with [1-210] along [001], in 70.6 Å² and 209 atoms; the film is strained by +1.0% and −0.4% in the plane and −0.1% along its normal", "values": {"valence_offset_eV": -0.37, "conduction_offset_eV": -3.89, "work_of_separation_J_per_m2": 0.74, "shortest_distance_across_A": 2.26, "interface_dipole_eV": 0.34, "alignment": "staggered (type II), with the lower conduction edge in AgAlO₂ and the higher valence edge in LaOF"}, "standard_errors": {}, "definitions": {"valence_offset_eV": "The film's valence edge less the substrate's.", "conduction_offset_eV": "The film's conduction edge less the substrate's.", "work_of_separation_J_per_m2": "The energy to part the interface into two relaxed slabs, with the film still strained.", "shortest_distance_across_A": "The shortest distance between an atom of the substrate and one of the film.", "interface_dipole_eV": "How far joining raises the film's levels against the substrate's, from where a common vacuum level puts them."}, "search": ["the learned potential PET-MAD, with D3's dispersion, relaxed 32 placings, and has a work of separation of 0.84 J/m² for this one", "LaOF ends, before relaxing and in one cell of its face, in LaOF, LaOF at 2.0 Å", "AgAlO₂ ends, before relaxing and in one cell of its face, in AgO₂, Al₂ at 0.8 Å, AgO₂ at 1.7 Å, AgO₂ at 2.5 Å"], "other_endings": [], "bonding": "shortest distance across 2.26 Å (Ag–O, the film's atom first); contacts within 1.17 times their covalent radii and 0.7 Å of both atoms' shortest: Ag–O 1.4 per nm² at 2.26 Å, O–La 5.7 per nm² at 2.80–2.82 Å, Al–La 2.8 per nm² at 3.42–3.43 Å", "structure": {"cell_A": [[0.0, 5.797, 0.0], [-12.176, 0.0, 0.0], [0.0, 0.0, 51.2]], "symbols": "La O F La O F La O F La O F La O F La O F La O F La O F La O F La O F La O F La O F La O F La O F La O F La O F La O F La O F La O F La O F La O F La O F La O F La O F La O F La O F La O F Ag O O Al Al Ag O O Ag O O Al Al Ag O O Ag O O Al Al Ag O O Ag O O Al Al Ag O O Ag O O Al Al Ag O O Ag O O Al Al Ag O O Ag O O Al Al Ag O O Ag O O Al Al Ag O O Ag O O Al Al Ag O O Ag O O Al Al Ag O O Ag O O Al Al Ag O O Ag O O Al Al Ag O O Ag O O Al Al Ag O O Ag O O Al Al Ag O O Ag O O Al Al Ag O O Ag O O Al Al Ag O O", "substrate_atoms": 81, "positions_from_the_learned_potential_A": [[-6.09, 1.3, 6.79], [-8.11, 0.12, 6.7], [-8.11, 2.89, 6.77], [-8.12, 4.57, 8.63], [-6.09, 0.05, 8.7], [-6.09, 2.91, 8.72], [-6.09, 1.25, 10.79], [-8.12, 5.79, 10.75], [-8.12, 2.9, 10.75], [-8.12, 4.54, 12.79], [-6.09, 0.0, 12.79], [-6.09, 2.9, 12.79], [-6.09, 1.25, 14.82], [-8.12, 0.0, 14.82], [-8.12, 2.9, 14.82], [-8.12, 4.54, 16.85], [-6.09, 0.0, 16.85], [-6.09, 2.9, 16.85], [-6.09, 1.24, 18.9], [-8.12, 5.79, 18.88], [-8.12, 2.9, 18.87], [-8.12, 4.56, 21.0], [-6.08, 0.0, 20.92], [-6.07, 2.88, 20.91], [-6.02, 1.26, 22.91], [-8.12, 0.12, 22.9], [-8.12, 2.86, 22.81], [-2.03, 1.3, 6.79], [-4.05, 0.12, 6.7], [-4.05, 2.89, 6.77], [-4.06, 4.57, 8.63], [-2.03, 0.05, 8.7], [-2.03, 2.91, 8.72], [-2.03, 1.25, 10.79], [-4.06, 5.79, 10.75], [-4.06, 2.9, 10.75], [-4.06, 4.54, 12.79], [-2.03, 0.0, 12.79], [-2.03, 2.9, 12.79], [-2.03, 1.25, 14.82], [-4.06, 0.0, 14.82], [-4.06, 2.9, 14.82], [-4.06, 4.54, 16.85], [-2.03, 0.0, 16.85], [-2.03, 2.9, 16.85], [-2.03, 1.24, 18.86], [-4.06, 5.78, 18.86], [-4.06, 2.89, 18.86], [-4.06, 4.55, 21.0], [-2.03, 0.02, 20.87], [-2.03, 2.9, 20.85], [-2.03, 1.29, 22.77], [-4.0, 0.11, 22.89], [-4.01, 2.87, 22.82], [-10.15, 1.3, 6.79], [-12.17, 0.12, 6.7], [-12.17, 2.89, 6.77], [-0.0, 4.57, 8.63], [-10.15, 0.05, 8.7], [-10.15, 2.91, 8.72], [-10.15, 1.25, 10.79], [-0.0, 5.79, 10.75], [-12.18, 2.9, 10.75], [0.0, 4.54, 12.79], [-10.15, 0.0, 12.79], [-10.15, 2.9, 12.79], [-10.15, 1.25, 14.82], [0.0, 0.0, 14.82], [0.0, 2.9, 14.82], [0.0, 4.54, 16.85], [-10.15, 0.0, 16.85], [-10.15, 2.9, 16.85], [-10.15, 1.24, 18.9], [-12.17, 5.78, 18.86], [-12.17, 2.89, 18.86], [-12.17, 4.55, 21.0], [-10.16, 0.0, 20.91], [-10.16, 2.89, 20.91], [-10.22, 1.26, 22.91], [-0.05, 0.12, 22.88], [-0.05, 2.88, 22.82], [-2.04, 1.34, 44.5], [-4.14, 1.34, 44.32], [-12.11, 1.34, 44.32], [-4.87, 2.79, 43.49], [-11.39, 2.79, 43.49], [-8.13, 4.23, 42.77], [-6.01, 4.24, 42.78], [-10.25, 4.24, 42.78], [-2.04, 2.78, 41.91], [-4.13, 2.79, 41.8], [-12.13, 2.79, 41.8], [-5.11, 1.34, 41.04], [-11.15, 1.34, 41.04], [-8.13, 2.79, 40.25], [-6.05, 2.79, 40.22], [-10.21, 2.79, 40.22], [-2.04, 1.33, 39.41], [-4.15, 1.34, 39.38], [-12.11, 1.34, 39.38], [-5.09, 2.79, 38.56], [-11.17, 2.79, 38.56], [-8.13, 4.23, 37.73], [-6.03, 4.24, 37.73], [-10.23, 4.25, 37.74], [-2.04, 2.78, 36.91], [-4.14, 2.79, 36.91], [-12.12, 2.79, 36.91], [-5.09, 1.34, 36.08], [-11.17, 1.35, 36.08], [-8.13, 2.78, 35.25], [-6.03, 2.79, 35.25], [-10.23, 2.8, 35.25], [-2.04, 1.33, 34.43], [-4.14, 1.34, 34.43], [-12.12, 1.34, 34.43], [-5.09, 2.79, 33.6], [-11.17, 2.79, 33.6], [-8.13, 4.23, 32.77], [-6.03, 4.24, 32.77], [-10.23, 4.25, 32.77], [-2.04, 2.78, 31.95], [-4.14, 2.79, 31.94], [-12.12, 2.79, 31.94], [-5.09, 1.34, 31.11], [-11.17, 1.35, 31.11], [-8.13, 2.79, 30.28], [-6.02, 2.79, 30.28], [-10.24, 2.8, 30.28], [-2.04, 1.33, 29.45], [-4.12, 1.34, 29.44], [-12.13, 1.35, 29.44], [-5.06, 2.8, 28.65], [-11.19, 2.8, 28.65], [-8.13, 4.24, 27.78], [-6.03, 4.24, 27.82], [-10.22, 4.24, 27.82], [-2.04, 2.79, 26.93], [-4.14, 2.79, 26.89], [-12.11, 2.8, 26.89], [-5.21, 1.34, 26.23], [-11.03, 1.34, 26.23], [-8.12, 2.81, 25.26], [-5.94, 2.75, 25.28], [-10.3, 2.76, 25.28], [-2.04, 4.24, 44.5], [-4.14, 4.24, 44.32], [-12.11, 4.24, 44.32], [-4.87, 5.69, 43.49], [-11.39, 5.69, 43.49], [-8.13, 1.34, 42.77], [-6.01, 1.34, 42.78], [-10.25, 1.34, 42.78], [-2.04, 5.68, 41.91], [-4.13, 5.69, 41.8], [-12.13, 5.69, 41.8], [-5.11, 4.24, 41.04], [-11.15, 4.24, 41.04], [-8.13, 5.68, 40.25], [-6.05, 5.69, 40.22], [-10.21, 5.69, 40.22], [-2.04, 4.23, 39.41], [-4.15, 4.24, 39.38], [-12.11, 4.24, 39.38], [-5.09, 5.69, 38.56], [-11.17, 5.69, 38.56], [-8.13, 1.33, 37.73], [-6.03, 1.34, 37.73], [-10.23, 1.35, 37.74], [-2.04, 5.68, 36.91], [-4.14, 5.69, 36.91], [-12.12, 5.69, 36.91], [-5.09, 4.24, 36.08], [-11.17, 4.24, 36.08], [-8.13, 5.68, 35.25], [-6.03, 5.69, 35.25], [-10.23, 5.7, 35.25], [-2.04, 4.23, 34.43], [-4.14, 4.24, 34.43], [-12.12, 4.24, 34.43], [-5.09, 5.69, 33.6], [-11.17, 5.69, 33.6], [-8.13, 1.33, 32.77], [-6.03, 1.34, 32.77], [-10.23, 1.35, 32.77], [-2.04, 5.68, 31.95], [-4.14, 5.69, 31.94], [-12.12, 5.69, 31.94], [-5.09, 4.24, 31.11], [-11.17, 4.24, 31.11], [-8.13, 5.68, 30.28], [-6.02, 5.69, 30.28], [-10.24, 5.69, 30.28], [-2.04, 4.23, 29.45], [-4.13, 4.24, 29.44], [-12.13, 4.24, 29.44], [-5.06, 5.68, 28.65], [-11.2, 5.69, 28.65], [-8.13, 1.33, 27.77], [-6.03, 1.34, 27.86], [-10.22, 1.34, 27.86], [-2.04, 5.68, 26.91], [-4.13, 5.68, 26.91], [-12.12, 5.69, 26.91], [-5.24, 4.24, 26.15], [-11.01, 4.24, 26.15], [-8.12, 5.64, 25.21], [-5.93, 5.72, 25.29], [-10.31, 5.73, 25.29]], "relaxed_positions_A": [[-6.09, 1.3, 6.79], [-8.11, 0.12, 6.7], [-8.11, 2.89, 6.77], [-8.12, 4.57, 8.63], [-6.09, 0.05, 8.7], [-6.09, 2.91, 8.72], [-6.09, 1.25, 10.79], [-8.12, 5.79, 10.75], [-8.12, 2.9, 10.75], [-8.12, 4.54, 12.79], [-6.09, 0.0, 12.79], [-6.09, 2.9, 12.79], [-6.09, 1.25, 14.82], [-8.12, 0.0, 14.82], [-8.12, 2.9, 14.82], [-8.12, 4.54, 16.85], [-6.09, 0.0, 16.85], [-6.09, 2.9, 16.85], [-6.08, 1.26, 18.87], [-8.12, 5.81, 18.89], [-8.12, 2.91, 18.9], [-8.12, 4.58, 20.97], [-6.07, 0.01, 20.93], [-6.06, 2.9, 20.91], [-6.01, 1.29, 22.86], [-8.12, 0.17, 22.91], [-8.12, 2.91, 22.82], [-2.03, 1.3, 6.79], [-4.05, 0.12, 6.7], [-4.05, 2.89, 6.77], [-4.06, 4.57, 8.63], [-2.03, 0.05, 8.7], [-2.03, 2.91, 8.72], [-2.03, 1.25, 10.79], [-4.06, 5.79, 10.75], [-4.06, 2.9, 10.75], [-4.06, 4.54, 12.79], [-2.03, 0.0, 12.79], [-2.03, 2.9, 12.79], [-2.03, 1.25, 14.82], [-4.06, 0.0, 14.82], [-4.06, 2.9, 14.82], [-4.06, 4.54, 16.85], [-2.03, 0.0, 16.85], [-2.03, 2.9, 16.85], [-2.03, 1.26, 18.84], [-4.06, 5.8, 18.88], [-4.06, 2.9, 18.88], [-4.06, 4.56, 20.99], [-2.03, 0.03, 20.9], [-2.03, 2.91, 20.86], [-2.03, 1.31, 22.78], [-4.0, 0.14, 22.94], [-4.0, 2.91, 22.88], [-10.15, 1.3, 6.79], [-12.17, 0.12, 6.7], [-12.17, 2.89, 6.77], [-0.0, 4.57, 8.63], [-10.15, 0.05, 8.7], [-10.15, 2.91, 8.72], [-10.15, 1.25, 10.79], [-0.0, 5.79, 10.75], [-12.18, 2.9, 10.75], [0.0, 4.54, 12.79], [-10.15, 0.0, 12.79], [-10.15, 2.9, 12.79], [-10.15, 1.25, 14.82], [0.0, 0.0, 14.82], [0.0, 2.9, 14.82], [0.0, 4.54, 16.85], [-10.15, 0.0, 16.85], [-10.15, 2.9, 16.85], [-10.15, 1.26, 18.87], [-12.18, 5.8, 18.88], [-12.17, 2.9, 18.88], [-12.18, 4.56, 20.99], [-10.17, 0.01, 20.93], [-10.17, 2.9, 20.91], [-10.23, 1.29, 22.86], [-0.06, 0.14, 22.94], [-0.06, 2.91, 22.87], [-2.04, 1.33, 44.46], [-4.14, 1.33, 44.28], [-12.11, 1.33, 44.28], [-4.87, 2.78, 43.45], [-11.38, 2.78, 43.45], [-8.12, 4.22, 42.73], [-6.01, 4.23, 42.74], [-10.24, 4.23, 42.74], [-2.04, 2.77, 41.87], [-4.13, 2.78, 41.76], [-12.12, 2.78, 41.76], [-5.11, 1.33, 41.0], [-11.15, 1.33, 41.0], [-8.12, 2.77, 40.21], [-6.04, 2.78, 40.18], [-10.21, 2.78, 40.18], [-2.04, 1.32, 39.37], [-4.15, 1.33, 39.34], [-12.11, 1.33, 39.34], [-5.08, 2.78, 38.52], [-11.17, 2.78, 38.53], [-8.13, 4.22, 37.7], [-6.03, 4.22, 37.7], [-10.22, 4.23, 37.7], [-2.04, 2.77, 36.87], [-4.14, 2.78, 36.87], [-12.12, 2.78, 36.87], [-5.08, 1.33, 36.04], [-11.17, 1.33, 36.04], [-8.13, 2.77, 35.21], [-6.03, 2.78, 35.21], [-10.22, 2.78, 35.21], [-2.04, 1.32, 34.39], [-4.14, 1.33, 34.39], [-12.12, 1.33, 34.39], [-5.08, 2.78, 33.56], [-11.17, 2.78, 33.56], [-8.13, 4.22, 32.73], [-6.03, 4.22, 32.73], [-10.22, 4.23, 32.73], [-2.04, 2.77, 31.91], [-4.14, 2.78, 31.9], [-12.12, 2.78, 31.9], [-5.08, 1.33, 31.07], [-11.17, 1.33, 31.08], [-8.13, 2.78, 30.22], [-6.02, 2.78, 30.25], [-10.23, 2.78, 30.25], [-2.04, 1.32, 29.39], [-4.12, 1.33, 29.42], [-12.13, 1.33, 29.42], [-5.06, 2.78, 28.6], [-11.19, 2.78, 28.6], [-8.12, 4.24, 27.71], [-6.02, 4.22, 27.79], [-10.23, 4.23, 27.8], [-2.04, 2.78, 26.85], [-4.13, 2.77, 26.87], [-12.12, 2.78, 26.87], [-5.22, 1.32, 26.19], [-11.02, 1.32, 26.19], [-8.12, 2.8, 25.21], [-5.96, 2.74, 25.27], [-10.28, 2.74, 25.28], [-2.04, 4.22, 44.46], [-4.14, 4.22, 44.28], [-12.11, 4.23, 44.28], [-4.87, 5.68, 43.45], [-11.38, 5.68, 43.45], [-8.12, 1.32, 42.73], [-6.01, 1.33, 42.74], [-10.24, 1.33, 42.74], [-2.04, 5.67, 41.87], [-4.13, 5.67, 41.76], [-12.12, 5.68, 41.76], [-5.11, 4.23, 41.0], [-11.15, 4.23, 41.0], [-8.12, 5.67, 40.21], [-6.04, 5.67, 40.18], [-10.21, 5.68, 40.18], [-2.04, 4.22, 39.37], [-4.15, 4.23, 39.34], [-12.11, 4.23, 39.34], [-5.08, 5.67, 38.52], [-11.17, 5.68, 38.53], [-8.13, 1.32, 37.7], [-6.03, 1.33, 37.7], [-10.22, 1.34, 37.7], [-2.04, 5.66, 36.87], [-4.14, 5.68, 36.87], [-12.12, 5.68, 36.87], [-5.08, 4.23, 36.04], [-11.17, 4.23, 36.04], [-8.13, 5.67, 35.21], [-6.03, 5.67, 35.21], [-10.22, 5.68, 35.21], [-2.04, 4.21, 34.39], [-4.14, 4.23, 34.39], [-12.12, 4.23, 34.39], [-5.08, 5.67, 33.56], [-11.17, 5.68, 33.56], [-8.13, 1.32, 32.73], [-6.03, 1.33, 32.73], [-10.22, 1.34, 32.73], [-2.04, 5.66, 31.91], [-4.14, 5.68, 31.9], [-12.12, 5.68, 31.9], [-5.08, 4.23, 31.07], [-11.17, 4.23, 31.08], [-8.13, 5.67, 30.22], [-6.02, 5.67, 30.24], [-10.23, 5.68, 30.25], [-2.04, 4.22, 29.39], [-4.12, 4.22, 29.42], [-12.13, 4.23, 29.41], [-5.05, 5.67, 28.6], [-11.2, 5.67, 28.6], [-8.12, 1.32, 27.7], [-6.02, 1.33, 27.83], [-10.23, 1.33, 27.83], [-2.04, 5.68, 26.84], [-4.12, 5.67, 26.89], [-12.12, 5.68, 26.89], [-5.24, 4.22, 26.11], [-11.0, 4.23, 26.11], [-8.12, 5.64, 25.15], [-5.95, 5.7, 25.3], [-10.29, 5.7, 25.3]], "largest_force_eV_per_A": 0.079}, "run_times": ["structure search with the learned potential PET-MAD and D3 (209 atoms): 666 s on 16 vCPUs (AMD EPYC).", "r²SCAN+rVV10 potentials and edges of a bulk crystal in our DFT code, 2 runs (6 to 8 atoms): 3 to 4 s each on 16 vCPUs (AMD EPYC).", "HSE06 band edges of a bulk crystal in our DFT code, 2 runs (6 to 8 atoms): 8 s each on 16 vCPUs (AMD EPYC).", "r²SCAN+rVV10 relaxation of a slab in our DFT code, 3 runs (81 to 209 atoms): 269 to 2,128 s each on 16 vCPUs (Intel Xeon).", "r²SCAN+rVV10 single point of a slab in our DFT code, 3 runs (81 to 209 atoms): 75 to 339 s each on 16 vCPUs (Intel Xeon)."]}